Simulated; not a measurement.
{"material": "P6₃mc MgTe(10-10) on I4/mmm Ca₄P₂O(001)", "family": "junctions of semiconductors and insulators", "design": {"substrate": "Ca4P2O", "film": "MgTe", "fit": 1}, "method": "One abrupt interface between two stoichiometric slabs in vacuum, at 0 K, with the film strained to the substrate. Each crystal was relaxed beforehand in r²SCAN+rVV10 in VASP. The learned potential PET-MAD ranked its faces and endings, and with D3 chose the arrangement, and but for a ferromagnet set the film's thinning and inner displacements and each slab's far face, which DFT holds as they are. r²SCAN+rVV10 in our DFT code (PAW, 480 eV, dipole correction) relaxed up to 6 Å on each side of the interface, and the same atoms of each slab alone, for up to three pairs of endings. The values are those of the pair with the highest work of separation less what its two cuts cost in the potential. Band edges are those of the unstrained bulk crystals in HSE06, plus any spin–orbit shift from r²SCAN in VASP, lined up by the atoms' potentials in each slab's middle, and followed to the interface along any field there.", "check_against_measurements": {"summary": "The valence offsets were compared with published measurements on 103 pairs, whatever face was measured, and the conduction offsets on 40, many of them derived from measured gaps. They were 0.91 and 0.93 eV off (root mean square). Half of the valence offsets were within 0.38 eV, but 19 missed by over 1 eV, and the worst by 3.9 eV. Sorted afterwards, those with a face that is said to be made neutral by a partly filled plane, or with a warning of a field, did no better than predicting no change, and those with a gap of over 6 eV were about 1.2 eV off. The work and the dipole are unchecked. About a fifth of the library was added after this comparison: most of its magnets, ordered alloys and semimetals, every crystal of over 24 atoms, and those with Pr, Nd or a noble gas.", "properties": {"valence offset": {"bar": "missed, with a mean error in a change of 0.92 eV, against a bar of 0.35 and 1.76 for predicting no change", "least_change_taken_as_resolved": "0.95 eV"}, "conduction offset": {"bar": "missed, with a mean error in a change of 0.70 eV, against a bar of 0.35 and 1.42 for predicting no change", "least_change_taken_as_resolved": "0.95 eV"}}}, "known_limit": "Our DFT code often warns that a k-mesh, which is shifted off Γ, lacks the crystal's symmetry. For 107 bulk crystals with that warning, the HSE06 gaps were within 0.1 eV of VASP's. Its effect on the slabs is untested.", "warnings": ["Nothing tests whether the two crystals would react, or whether this interface could be grown. Other faces, endings or oxygen contents can give very different values."], "substrate": {"formula": "Ca4P2O", "space_group": "I4/mmm", "lattice_lengths_A": [4.483, 4.483, 15.008], "face": "(001)", "cells_in_the_ending": 1, "outer_planes_before_relaxing": "Ca, P at 0.6 Å, Ca₂O at 2.6 Å", "hse06_gap_eV": 2.04, "spin_orbit_coupling_included": false, "bare_ionisation_energy_eV": 3.94, "bare_electron_affinity_eV": 1.91}, "film": {"formula": "MgTe", "space_group": "P6_3mc", "lattice_lengths_A": [4.554, 4.554, 7.436], "face": "(10-10)", "cells_in_the_ending": 1, "outer_planes_before_relaxing": "MgTe, MgTe at 1.3 Å", "hse06_gap_eV": 3.11, "spin_orbit_coupling_included": true, "bare_ionisation_energy_eV": 6.26, "bare_electron_affinity_eV": 3.15}, "fit": "3 cells of MgTe(10-10) on 5 of Ca₄P₂O(001), with [1-210] along [010], in 100.5 Å² and 165 atoms; the film is strained by +0.5% and −1.6% in the plane and +0.6% along its normal", "values": {"valence_offset_eV": -0.75, "conduction_offset_eV": 0.32, "work_of_separation_J_per_m2": 0.73, "shortest_distance_across_A": 2.51, "interface_dipole_eV": 1.56, "alignment": "straddling (type I), with the lower conduction edge in Ca₄P₂O and the higher valence edge in Ca₄P₂O"}, "standard_errors": {}, "definitions": {"valence_offset_eV": "The film's valence edge less the substrate's.", "conduction_offset_eV": "The film's conduction edge less the substrate's.", "work_of_separation_J_per_m2": "The energy to part the interface into two relaxed slabs, with the film still strained.", "shortest_distance_across_A": "The shortest distance between an atom of the substrate and one of the film.", "interface_dipole_eV": "How far joining raises the film's levels against the substrate's, from where a common vacuum level puts them."}, "search": ["the learned potential PET-MAD, with D3's dispersion, relaxed 32 placings, and has a work of separation of 0.80 J/m² for this one", "Ca₄P₂O ends, before relaxing and in one cell of its face, in Ca, P at 0.6 Å, Ca₂O at 2.6 Å", "MgTe ends, before relaxing and in one cell of its face, in MgTe, MgTe at 1.3 Å"], "other_endings": [], "bonding": "shortest distance across 2.51 Å (Mg–P, the film's atom first); contacts within 1.17 times their covalent radii and 0.7 Å of both atoms' shortest: Mg–P 3.0 per nm² at 2.51–2.57 Å, Te–Ca 8.0 per nm² at 3.32–3.56 Å", "structure": {"cell_A": [[4.483, 0.0, 0.0], [0.0, 22.415, 0.0], [0.0, 0.0, 53.76]], "symbols": "Ca P Ca Ca O P Ca Ca P Ca Ca O P Ca Ca P Ca Ca O P Ca Ca P Ca Ca O P Ca Ca P Ca Ca O P Ca Ca P Ca Ca O P Ca Ca P Ca Ca O P Ca Ca P Ca Ca O P Ca Ca P Ca Ca O P Ca Ca P Ca Ca O P Ca Ca P Ca Ca O P Ca Ca P Ca Ca O P Ca Ca P Ca Ca O P Ca Ca P Ca Ca O P Ca Ca P Ca Ca O P Ca Mg Te Mg Te Mg Te Mg Te Mg Te Mg Te Mg Te Mg Te Mg Te Mg Te Mg Te Mg Te Mg Te Mg Te Mg Te Mg Te Mg Te Mg Te Mg Te Mg Te Mg Te Mg Te Mg Te Mg Te Mg Te Mg Te Mg Te Mg Te Mg Te Mg Te", "substrate_atoms": 105, "positions_from_the_learned_potential_A": [[0.0, 0.01, 6.98], [2.24, 2.24, 7.43], [2.24, 22.41, 9.49], [4.48, 2.24, 9.5], [4.48, 22.41, 9.45], [2.24, 2.24, 11.55], [4.48, 4.48, 12.11], [2.24, 2.24, 14.42], [0.0, 0.0, 14.98], [0.0, 2.24, 17.02], [2.24, 0.0, 17.02], [2.24, 2.24, 17.02], [0.0, 0.0, 19.06], [2.24, 2.24, 19.62], [0.0, 0.0, 21.92], [2.24, 2.24, 22.48], [2.24, 0.05, 24.59], [4.48, 2.24, 24.44], [0.0, 0.01, 24.36], [2.24, 2.35, 26.41], [0.0, 4.45, 27.02], [0.0, 4.49, 6.98], [2.24, 6.72, 7.43], [2.24, 4.48, 9.49], [4.48, 6.72, 9.5], [4.48, 4.48, 9.45], [2.24, 6.72, 11.55], [4.48, 8.97, 12.11], [2.24, 6.72, 14.42], [0.0, 4.48, 14.98], [0.0, 6.72, 17.02], [2.24, 4.48, 17.02], [2.24, 6.72, 17.02], [0.0, 4.48, 19.06], [2.24, 6.72, 19.62], [0.0, 4.48, 21.92], [2.24, 6.72, 22.48], [2.24, 4.47, 24.46], [4.48, 6.73, 24.56], [0.0, 4.51, 24.51], [2.24, 6.65, 26.6], [0.01, 9.2, 27.18], [0.0, 8.97, 6.98], [2.24, 11.21, 7.43], [2.24, 8.96, 9.49], [4.48, 11.21, 9.5], [4.48, 8.96, 9.45], [2.24, 11.21, 11.55], [4.48, 13.45, 12.11], [2.24, 11.21, 14.42], [0.0, 8.97, 14.98], [0.0, 11.21, 17.02], [2.24, 8.97, 17.02], [2.24, 11.21, 17.02], [0.0, 8.97, 19.06], [2.24, 11.21, 19.62], [0.0, 8.97, 21.92], [2.24, 11.21, 22.48], [2.24, 8.97, 24.56], [0.0, 11.18, 24.42], [0.0, 8.96, 24.56], [2.24, 11.26, 26.43], [0.0, 13.19, 26.94], [0.0, 13.45, 6.98], [2.24, 15.69, 7.43], [2.24, 13.45, 9.49], [4.48, 15.69, 9.5], [4.48, 13.45, 9.45], [2.24, 15.69, 11.55], [4.48, 17.93, 12.11], [2.24, 15.69, 14.42], [0.0, 13.45, 14.98], [0.0, 15.69, 17.02], [2.24, 13.45, 17.02], [2.24, 15.69, 17.02], [0.0, 13.45, 19.06], [2.24, 15.69, 19.62], [0.0, 13.45, 21.92], [2.24, 15.69, 22.48], [2.24, 13.4, 24.43], [4.48, 15.65, 24.6], [4.48, 13.43, 24.44], [2.24, 15.42, 26.59], [0.01, 17.87, 27.25], [0.0, 17.94, 6.98], [2.24, 20.17, 7.43], [2.24, 17.93, 9.49], [4.48, 20.17, 9.5], [4.48, 17.93, 9.45], [2.24, 20.17, 11.55], [4.48, 22.41, 12.11], [2.24, 20.17, 14.42], [0.0, 17.93, 14.98], [0.0, 20.17, 17.02], [2.24, 17.93, 17.02], [2.24, 20.17, 17.02], [0.0, 17.93, 19.06], [2.24, 20.17, 19.62], [0.0, 17.93, 21.92], [2.24, 20.17, 22.48], [2.24, 17.96, 24.59], [4.48, 20.23, 24.69], [0.0, 17.92, 24.82], [2.24, 20.24, 26.69], [0.01, 0.57, 27.51], [0.01, 18.4, 45.88], [0.01, 13.42, 46.78], [2.25, 14.11, 45.32], [2.26, 16.98, 45.16], [2.25, 17.9, 42.51], [2.25, 13.21, 42.61], [0.01, 14.12, 41.23], [0.01, 16.9, 41.23], [0.01, 17.85, 38.61], [0.01, 13.17, 38.61], [2.25, 14.12, 37.26], [2.25, 16.9, 37.26], [2.25, 17.85, 34.64], [2.25, 13.17, 34.64], [0.01, 13.97, 33.17], [0.01, 16.72, 33.55], [0.02, 17.96, 31.18], [0.01, 13.35, 30.3], [2.24, 14.73, 29.07], [2.26, 17.38, 29.69], [0.01, 10.93, 45.88], [0.01, 5.95, 46.78], [2.25, 6.64, 45.32], [2.26, 9.51, 45.16], [2.25, 10.43, 42.51], [2.25, 5.74, 42.61], [0.01, 6.65, 41.23], [0.01, 9.43, 41.23], [0.01, 10.38, 38.61], [0.01, 5.7, 38.61], [2.25, 6.65, 37.26], [2.25, 9.43, 37.26], [2.25, 10.38, 34.64], [2.25, 5.7, 34.64], [0.01, 6.55, 33.16], [0.01, 9.4, 33.33], [0.01, 10.48, 30.78], [0.0, 5.38, 30.4], [2.24, 6.58, 29.13], [2.25, 9.29, 29.66], [0.01, 3.45, 45.88], [0.01, 20.9, 46.78], [2.25, 21.58, 45.32], [2.26, 2.03, 45.16], [2.25, 2.95, 42.51], [2.25, 20.68, 42.61], [0.01, 21.59, 41.23], [0.01, 1.96, 41.23], [0.01, 2.91, 38.61], [0.01, 20.64, 38.61], [2.25, 21.59, 37.26], [2.25, 1.96, 37.26], [2.25, 2.91, 34.64], [2.25, 20.64, 34.64], [0.01, 21.66, 33.36], [0.02, 2.0, 33.41], [0.02, 2.55, 30.71], [0.01, 20.62, 30.79], [2.25, 20.59, 29.18], [2.26, 1.16, 29.86]], "relaxed_positions_A": [[0.0, 0.01, 6.98], [2.24, 2.24, 7.43], [2.24, 22.41, 9.49], [4.48, 2.24, 9.5], [4.48, 22.41, 9.45], [2.24, 2.24, 11.55], [4.48, 4.48, 12.11], [2.24, 2.24, 14.42], [0.0, 0.0, 14.98], [0.0, 2.24, 17.02], [2.24, 0.0, 17.02], [2.24, 2.24, 17.02], [0.0, 0.0, 19.06], [2.24, 2.24, 19.62], [0.0, 0.0, 21.92], [2.24, 2.24, 22.48], [2.24, 0.06, 24.58], [4.48, 2.24, 24.43], [0.0, 0.01, 24.37], [2.24, 2.36, 26.41], [0.0, 4.44, 27.01], [0.0, 4.49, 6.98], [2.24, 6.72, 7.43], [2.24, 4.48, 9.49], [4.48, 6.72, 9.5], [4.48, 4.48, 9.45], [2.24, 6.72, 11.55], [4.48, 8.97, 12.11], [2.24, 6.72, 14.42], [0.0, 4.48, 14.98], [0.0, 6.72, 17.02], [2.24, 4.48, 17.02], [2.24, 6.72, 17.02], [0.0, 4.48, 19.06], [2.24, 6.72, 19.62], [0.0, 4.48, 21.92], [2.24, 6.72, 22.48], [2.24, 4.47, 24.45], [4.48, 6.73, 24.55], [-0.0, 4.51, 24.52], [2.24, 6.65, 26.6], [0.0, 9.19, 27.18], [0.0, 8.97, 6.98], [2.24, 11.21, 7.43], [2.24, 8.96, 9.49], [4.48, 11.21, 9.5], [4.48, 8.96, 9.45], [2.24, 11.21, 11.55], [4.48, 13.45, 12.11], [2.24, 11.21, 14.42], [0.0, 8.97, 14.98], [0.0, 11.21, 17.02], [2.24, 8.97, 17.02], [2.24, 11.21, 17.02], [0.0, 8.97, 19.06], [2.24, 11.21, 19.62], [0.0, 8.97, 21.92], [2.24, 11.21, 22.48], [2.24, 8.97, 24.56], [-0.0, 11.18, 24.41], [0.0, 8.96, 24.57], [2.24, 11.24, 26.43], [0.0, 13.18, 26.93], [0.0, 13.45, 6.98], [2.24, 15.69, 7.43], [2.24, 13.45, 9.49], [4.48, 15.69, 9.5], [4.48, 13.45, 9.45], [2.24, 15.69, 11.55], [4.48, 17.93, 12.11], [2.24, 15.69, 14.42], [0.0, 13.45, 14.98], [0.0, 15.69, 17.02], [2.24, 13.45, 17.02], [2.24, 15.69, 17.02], [0.0, 13.45, 19.06], [2.24, 15.69, 19.62], [0.0, 13.45, 21.92], [2.24, 15.69, 22.48], [2.24, 13.4, 24.43], [4.48, 15.66, 24.6], [4.48, 13.43, 24.44], [2.24, 15.4, 26.6], [0.01, 17.9, 27.25], [0.0, 17.94, 6.98], [2.24, 20.17, 7.43], [2.24, 17.93, 9.49], [4.48, 20.17, 9.5], [4.48, 17.93, 9.45], [2.24, 20.17, 11.55], [4.48, 22.41, 12.11], [2.24, 20.17, 14.42], [0.0, 17.93, 14.98], [0.0, 20.17, 17.02], [2.24, 17.93, 17.02], [2.24, 20.17, 17.02], [0.0, 17.93, 19.06], [2.24, 20.17, 19.62], [0.0, 17.93, 21.92], [2.24, 20.17, 22.48], [2.24, 17.96, 24.59], [4.48, 20.24, 24.68], [0.0, 17.92, 24.84], [2.24, 20.23, 26.7], [0.01, 0.58, 27.49], [0.01, 18.42, 45.9], [0.01, 13.45, 46.8], [2.26, 14.13, 45.34], [2.26, 17.0, 45.18], [2.25, 17.92, 42.54], [2.25, 13.23, 42.64], [0.01, 14.14, 41.25], [0.01, 16.93, 41.25], [0.01, 17.88, 38.63], [0.01, 13.19, 38.63], [2.25, 14.14, 37.29], [2.25, 16.93, 37.29], [2.25, 17.88, 34.66], [2.25, 13.19, 34.66], [0.01, 13.98, 33.17], [0.01, 16.72, 33.59], [0.02, 17.96, 31.21], [0.0, 13.35, 30.32], [2.24, 14.74, 29.08], [2.26, 17.37, 29.75], [0.01, 10.95, 45.9], [0.01, 5.98, 46.8], [2.26, 6.66, 45.34], [2.26, 9.53, 45.18], [2.25, 10.45, 42.54], [2.25, 5.76, 42.64], [0.01, 6.67, 41.25], [0.01, 9.46, 41.25], [0.01, 10.41, 38.63], [0.01, 5.72, 38.63], [2.25, 6.67, 37.29], [2.25, 9.46, 37.29], [2.25, 10.41, 34.66], [2.25, 5.72, 34.66], [0.01, 6.56, 33.16], [0.01, 9.42, 33.35], [0.01, 10.49, 30.79], [0.01, 5.4, 30.43], [2.25, 6.59, 29.12], [2.25, 9.29, 29.7], [0.01, 3.48, 45.9], [0.01, 20.92, 46.8], [2.26, 21.61, 45.34], [2.26, 2.06, 45.18], [2.25, 2.98, 42.54], [2.25, 20.71, 42.64], [0.01, 21.61, 41.25], [0.01, 1.98, 41.25], [0.01, 2.93, 38.63], [0.01, 20.66, 38.63], [2.25, 21.61, 37.29], [2.25, 1.98, 37.29], [2.25, 2.93, 34.66], [2.25, 20.66, 34.66], [0.01, 21.68, 33.36], [0.01, 2.01, 33.43], [0.01, 2.57, 30.73], [0.01, 20.63, 30.81], [2.25, 20.6, 29.18], [2.26, 1.2, 29.87]], "largest_force_eV_per_A": 0.042}, "run_times": ["structure search with the learned potential PET-MAD and D3 (165 atoms): 193 s on 16 vCPUs (AMD EPYC).", "r²SCAN+rVV10 potentials and edges of a bulk crystal in our DFT code, 2 runs (4 to 7 atoms): 5 to 13 s each on 16 vCPUs (AMD EPYC).", "HSE06 band edges of a bulk crystal in our DFT code, 2 runs (4 to 7 atoms): 6 to 11 s each on 16 vCPUs (AMD EPYC).", "r²SCAN+rVV10 relaxation of a slab in our DFT code, 3 runs (60 to 165 atoms): 38 to 688 s each on 16 vCPUs (AMD EPYC).", "r²SCAN+rVV10 single point of a slab in our DFT code, 3 runs (60 to 165 atoms): 55 to 485 s each on 16 vCPUs (AMD EPYC)."]}